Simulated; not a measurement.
{"reaction": "MoBr4 + Al(CH3)3 → Mo(CH3)Br3 + Al(CH3)2Br", "what": "Exchange of ligands in the gas: Br on Mo changes places with CH3 on the Al of Al(CH3)3.", "about": "One reaction of two uncharged molecules in the gas. The first is a precursor for atomic layer or chemical vapour deposition, a fragment of one or the product of its earlier exchanges, and the other a co-reactant, etchant, by-product or radical that it may meet. Such reactions run where doses overlap, and are only analogues of those on a surface. The reaction was listed by rule, so the same pair may react faster in another way, and its molecules may never have been made. Each is taken as a monomer, though some, such as BH3 and many of Al's, dimerise. Formulas show which atoms are joined, and no multiple bonds.", "method": {"program": "PySCF 2.15.1, in Gaussian basis sets with density fitting. Elements beyond Kr have scalar-relativistic core potentials, and lighter ones no relativity.", "search": "The learned potential OrbMol-v2 searched each molecule's shapes, conformers and spins. It sought the path from random guesses with the bonds half made, and by drawing the free molecules together, and followed each saddle down on both sides. Isomers of one complex are taken to interconvert freely.", "structures": "The lowest few forms of each molecule and the lowest path's saddles were relaxed in ωB97X-D3(BJ), in def2-TZVP with def2-SVP on C and H. So were that path's intermediates, and the reactants' complex and the deepest one where the potential binds them by over 34 kJ/mol, in one whole spin. That functional also gave the harmonic vibrations (by finite differences), the dipoles, the Mayer bond orders and the Hirshfeld charges, whose free atoms are spherical, spin-restricted Hartree–Fock ones. A structure that is marked as repeated is ωB97X-V's instead, as are its vibrations.", "energies": "Single points on those structures in def2-TZVPD, with no counterpoise correction. ωB97M-V is the main method, and each molecule has the spin that is lowest in it. Open shells are unrestricted, and so is a singlet saddle, pair's complex or molecule with a partly filled d shell, where ωB97X-D3(BJ) finds that lower. Those states were tested for stability only in that functional, from which the others start. The d⁰ molecules of Cr, Ru and Os were tested too, unless a doubt says otherwise, but are taken as open shells only where all four functionals prefer that by 8 kJ/mol or more, since exact exchange favours it. Other singlet molecules are restricted and untested. r²SCAN has no exact exchange, and usually puts barriers too low. Spin–orbit coupling is left out, but for the levels of free O, OH and halogen atoms, which are from separate first-order PBE0 runs in our DFT code.", "CCSD(T)": "On restricted Hartree–Fock orbitals with a frozen core, in def2-TZVPP, plus MP2's change on going to def2-QZVPP. It isn't extrapolated to a complete basis. Transition metals' outer s and p shells, and the d shells of Ga to Br and In to I, are correlated in these valence bases with no counterpoise correction, which overbinds their saddles and complexes (by up to 26 kJ/mol, or 39%, in a few tests in MP2).", "thermal_terms": "Ideal gases at 1 bar, of rigid rotors with unscaled harmonic vibrations, each in one conformer. The entropy of modes under about 100 cm⁻¹ is damped by Grimme's formula. All the methods share these terms.", "rates": "Transition-state theory from the free reactants over each saddle, with Eckart's tunnelling. That is in series with their meeting, as hard spheres 5 Å across, and with the products' parting, by detailed balance with such a meeting (or for a single product, with its falling apart at kT/h). They're forward rates, in the limit of high pressure, with any complex in a steady state. An error of 10 kJ/mol changes one eightfold at 300 °C. The shared entropies' error can be tenfold too, and isn't in the spread."}, "known_errors": ["Against measurements on small molecules, ωB97M-V missed three of our five marks. Its reaction enthalpies are off by 7 kJ/mol on average (8%) in 27 cases with no transition metal, which passed, and by 20 (24%) in 14 with one, which missed. Its 16 rates of abstraction are off threefold on average, which passed. Its 12 other rates are off twentyfold, and their changes between like cases by 106%, which missed. The worst are its only two of transition metals: Ti(NMe2)4 with NH3 is ten million times too slow, for no known reason, and Fe(CO)4 with H2, which changes spin, 20,000 times too fast. Its 20 activation energies are off by 7 kJ/mol (42%), which missed. In that order CCSD(T), which lacks that Ti case, is off by 6%, 16%, elevenfold, eightfold and 21%. Four more cases have no calculated rate. Nearly all the rates are of silanes and germanes, and none is of Mo, W, Ru, Rh or Ir, nor of an exchange between centres, a silylation, an addition to an oxo or a transfer of O.", "In 47 random cases with a rate, most of them small, a separate search from other random starts gave one over ten times higher in 1 (2%), by 300,000 times, and over ten times lower in 2.", "DFT refines only the potential's lowest saddle for a stage, unless that fails. "], "molecules": {"MoBr4": {"spin": "triplet", "other_spins_over_it_kJ_mol": {"singlet, as one determinant that mixes spins (⟨S²⟩ is 1.00 in ωB97M-V), so the pure spin's gap can be twice this": {"ωB97M-V": 33.7, "PW6B95-D3(BJ)": 31.6, "PBE0-D3(BJ)": 34.6, "r²SCAN-D4": 41.5}}, "reacting_bonds": ["Mo–Br 2.36 Å, order 1.17"], "charges_e": ["Mo +0.49"], "dipole_D": 0.0, "symmetry_number": 12}, "Al(CH3)3": {"spin": "singlet", "reacting_bonds": ["Al–C 1.96 Å, order 1.05"], "dipole_D": 0.01, "symmetry_number": 6}, "Mo(CH3)Br3": {"spin": "triplet", "other_spins_over_it_kJ_mol": {"singlet, as one determinant that mixes spins (⟨S²⟩ is 1.00 in ωB97M-V), so the pure spin's gap can be twice this": {"ωB97M-V": 36.8, "PW6B95-D3(BJ)": 34.6, "PBE0-D3(BJ)": 37.7, "r²SCAN-D4": 44.8}}, "reacting_bonds": ["Mo–C 2.05 Å, order 1.16"], "charges_e": ["Mo +0.54"], "dipole_D": 1.65, "symmetry_number": 3}, "Al(CH3)2Br": {"spin": "singlet", "reacting_bonds": ["Al–Br 2.27 Å, order 1.12"], "charges_e": ["Al +0.55"], "dipole_D": 2.3, "symmetry_number": 2}}, "reaction_enthalpy_at_298_K_kJ_mol": {"ωB97M-V": -54.8, "PW6B95-D3(BJ)": -44.7, "PBE0-D3(BJ)": -49.1, "r²SCAN-D4": -47.2, "CCSD(T)": -50.3, "range": "10.1 kJ/mol, 21% of their mean size", "signs": "agree"}, "of_which_zero_point_kJ_mol": 1.9, "reaction_entropy_at_298_K_J_mol_K": 18.7, "ωB97M-V_reaction_free_energy_at_1_bar_kJ_mol": {"100 °C": -62.4, "200 °C": -65.2, "300 °C": -68.2, "400 °C": -71.4}, "paths": [{"whole_spin": "triplet", "tries": 128, "path": "The lowest found. A lower one may exist.", "stages": [{"no_saddle_in_DFT": "On the potential the free reactants can fall together into an intermediate with both the old and the new bonds with no barrier. ωB97X-D3(BJ) single points at 22 places on that approach, from +2 to -78 kJ/mol over those molecules in their lowest spins, rise by 6 kJ/mol, so there may be a barrier of up to about that, but a search from their top found no saddle of this reaction."}, {"repeated": "So it was repeated in ωB97X-V, which gave any structure and vibrations here.", "saddle_between": "an intermediate with both the old and the new bonds and the products' complex, by descents in DFT", "imaginary_mode_cm-1": "58i", "enthalpy_over_the_free_reactants_at_298_K_kJ_mol": {"ωB97M-V": -75.5, "PW6B95-D3(BJ)": -80.3, "PBE0-D3(BJ)": -77.0, "r²SCAN-D4": -67.0, "range": "13.3 kJ/mol, 18% of their mean size", "signs": "agree"}, "of_which_zero_point_kJ_mol": 7.4, "entropy_at_298_K_J_mol_K": -192.3, "parting": ["Mo–Br 2.74 Å, order 0.56", "Al–C 2.24 Å, order 0.37"], "forming": ["Mo–C 2.20 Å, order 0.85", "Al–Br 2.38 Å, order 0.70"], "other_bonds_between_the_two": ["Mo–Al 2.92 Å, order 0.14"], "charge_on_the_first_reactants_atoms_e": -0.09, "spin_on_them": 1.96}]}], "rates": {"°C": [100, 200, 300, 400], "log10_rate_constant_cm3_per_molecule_and_s": {"ωB97M-V": [-9.6, -9.5, -9.6, -9.9], "PW6B95-D3(BJ)": [-9.6, -9.5, -9.5, -9.7], "PBE0-D3(BJ)": [-9.6, -9.5, -9.5, -9.8], "r²SCAN-D4": [-9.6, -9.6, -9.9, -10.4], "range": [0.0, 0.1, 0.4, 0.7]}, "ωB97M-V_log10_chance_per_collision": [0.0, 0.0, -0.1, -0.4], "ωB97M-V_limited_at_300_°C_by": "the reactants' meeting, so this is only a ceiling, and the need to line up can make the real rate far lower", "ωB97M-V_tunnelling_factor_at_the_highest_saddle": [1.0, 1.0, 1.0, 1.0]}, "doubts": ["Some of these results are doubtful; see the notes after them."], "notes_on_the_results": {"doubts": ["A stage of the triplet path has no saddle in DFT, and its rate takes that stage to be no bottleneck.", "Its highest saddle lies below the free reactants in electronic energy, where transition-state theory overstates the rate."]}, "run_times": ["search over shapes, conformers and spins, with the learned potential OrbMol-v2, 4 runs (5 to 13 atoms): 17 to 26 s each on 4 vCPUs (AMD EPYC, Intel Xeon).", "ωB97X-D3(BJ) relaxations and vibrations, and single points in four functionals, in PySCF, 2 runs (5 to 8 atoms): 3,064 to 6,673 s each on 16 vCPUs (AMD EPYC, Intel Xeon).", "ωB97X-D3(BJ) relaxations and vibrations, and single points in four functionals, in PySCF, 2 runs (10 to 13 atoms): 243 to 320 s each on 4 vCPUs (AMD EPYC).", "search for a reaction's path, with the learned potential OrbMol-v2, 2 runs (18 atoms): 378 to 506 s each on 16 vCPUs (AMD EPYC).", "ωB97X-D3(BJ) single points along a path, and a saddle search from its top, in PySCF (18 atoms): 14,970 s on 16 vCPUs (AMD EPYC).", "ωB97X-D3(BJ) saddle search and vibrations, and single points in four functionals, in PySCF (18 atoms): 43,821 s on 16 vCPUs (AMD EPYC).", "ωB97X-V saddle search and vibrations, and single points in four functionals, in PySCF (18 atoms): 37,525 s on 32 vCPUs (AMD EPYC).", "ωB97X-D3(BJ) relaxation of a complex, its vibrations, and single points in four functionals, in PySCF, 3 runs (18 atoms): 6,024 to 7,706 s each on 16 vCPUs (AMD EPYC, Intel Xeon).", "ωB97X-V relaxation of a complex, its vibrations, and single points in four functionals, in PySCF (18 atoms): 6,460 s on 32 vCPUs (AMD EPYC).", "CCSD(T) in a triple-zeta basis, and MP2 in that and a quadruple-zeta one, in PySCF, 2 runs (5 to 8 atoms): 3,244 to 9,324 s each on 32 vCPUs (AMD EPYC, Intel Xeon).", "CCSD(T) in a triple-zeta basis, and MP2 in that and a quadruple-zeta one, in PySCF, 2 runs (10 to 13 atoms): 348 to 398 s each on 8 vCPUs (AMD EPYC)."]}